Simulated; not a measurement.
{"title": "Ordered monolayers of R–SH (R = butyl) on bare TiN(100)", "method": "Plane-wave PAW DFT in VASP 6.6.1, at 0 K with no vibrations. rev-vdW-DF2 relaxed the structures, and r²SCAN+rVV10, optB88-vdW and BEEF-vdW are single points on those. The three vdW-DFs use VASP's recommended PAW datasets at 500 eV, and r²SCAN+rVV10 harder ones at 600 eV. The single points have real-space projectors, a dipole correction and on a metal a finer mesh of k-points than the relaxations. Smearing is Gaussian, of 0.15 eV on a metal and otherwise 0.03, and energies are extrapolated to none. At each density, rigid molecules with extended chains were packed from random starts, the learned potential PET-MAD-S with D3 relaxed and varied the best of those, and DFT relaxed the lowest few. The free molecule is the lowest of up to four conformers, with its chain extended. Where a layer seemed to lie too high it had a further start, which was built from a like layer with another tail or on a like face, or came from a longer search on the potential.", "known_errors": "This kind of calculation missed our marks against measured monolayers, each of which was compared at its measured density, or else at the one with the lowest energy per molecule. For 33 layers the change of work function was off by 0.5 to 0.6 eV (69 to 87%, by the functional), mostly too negative, which is about as poor as guessing one value. Only 8 of those were measured from a clean face, and there rev-vdW-DF2 was off by 0.4 eV (56%). The tilts of 22 were off by 23° (109%), mostly too large. The thicknesses of 13 were off by 18%, and the densities of 18 by 19%, both mostly too small. The energies are unchecked. A second, harder search of 55 random layers found a packing over 0.1 eV lower for 3 of them, by up to 0.3 eV (16%). It moved their changes of work function, which depend strongly on the packing, by about 0.14 eV (12%) on average, and by up to 1.6 eV. Finer k-points moved 16 layers' energies by at most 0.02 eV (0.3% on average). The layer is a perfect crystal with at most three molecules in its cell, on a flat face. So small a cell can space the heads unevenly, which overstates a layer's crowding. A real layer has disordered chains, domains and pinholes, and may rebuild the face, as thiolates do on Cu, Ag and Au by binding adatoms. The search started from the stated form of the head, with acidic protons free to move, so another form may be lower. No barrier to forming the layer, or to its falling apart, was calculated. The energies leave out the entropy that a gas loses on binding, and any solvent, so they don't by themselves say which density forms. ", "face": {"name": "bare TiN(100)", "made": "The slab was cut from the bulk crystal, with 4 atomic layers. The lowest 2 are held at the bulk's places. It keeps the lattice constants of r²SCAN+rVV10, and was relaxed again in each layer's own cell."}, "molecule": {"formula": "C₄H₁₀S", "smiles": "SCCCC", "R": "butyl"}, "equation": "R–SH → RS* + ½ H₂", "notation": "* marks what is on the face, and a negative energy is downhill from the clean face and the gas. A tilt is from the face's normal, and the thickness runs from the clean face's highest atom to each molecule's highest, both other than H, and is averaged over the cell's molecules. The change of work function is that of the vacuum level over the face, against that under the slab.", "layers": [{"molecules_per_nm²": 4.48, "area_per_molecule_Å²": 22.3, "molecules_in_the_cell": 2, "k_points": "6×6", "energy_of_the_equation_per_molecule_eV": {"rev-vdW-DF2": -1.42, "r²SCAN+rVV10": -1.57, "optB88-vdW": -1.63, "BEEF-vdW": -1.07}, "energy_per_area_in_rev-vdW-DF2_eV_per_nm²": -6.4, "change_of_work_function_eV": {"rev-vdW-DF2": 0.86, "r²SCAN+rVV10": 1.07, "optB88-vdW": 0.9, "BEEF-vdW": 1.01}, "work_function_of_the_clean_slab_eV": {"rev-vdW-DF2": 3.18, "r²SCAN+rVV10": 2.78, "optB88-vdW": 3.19, "BEEF-vdW": 3.14}, "tilt_of_each_tail_degrees": [40, 46], "thickness_Å": 6.0, "gauche_bonds_within_the_cell's_tails": 0, "each_molecule's_bonds_to_the_face_Å": ["S–Ti 2.58, S–Ti 2.66", "S–Ti 2.55, S–Ti 2.68"], "packings_relaxed_with_the_potential": 76, "DFT's_other_packings_above_it_eV_per_molecule": [0.01, 0.01]}, {"molecules_per_nm²": 3.74, "area_per_molecule_Å²": 26.8, "molecules_in_the_cell": 1, "k_points": "7×10", "energy_of_the_equation_per_molecule_eV": {"rev-vdW-DF2": -1.41, "r²SCAN+rVV10": -1.58, "optB88-vdW": -1.61, "BEEF-vdW": -1.03}, "energy_per_area_in_rev-vdW-DF2_eV_per_nm²": -5.3, "change_of_work_function_eV": {"rev-vdW-DF2": 0.86, "r²SCAN+rVV10": 1.05, "optB88-vdW": 0.89, "BEEF-vdW": 0.98}, "work_function_of_the_clean_slab_eV": {"rev-vdW-DF2": 3.2, "r²SCAN+rVV10": 2.8, "optB88-vdW": 3.2, "BEEF-vdW": 3.15}, "tilt_of_each_tail_degrees": [57], "thickness_Å": 5.2, "gauche_bonds_within_the_cell's_tails": 0, "each_molecule's_bonds_to_the_face_Å": ["S–Ti 2.58, S–Ti 2.69"], "packings_relaxed_with_the_potential": 54, "DFT's_other_packings_above_it_eV_per_molecule": [0.0, 0.01]}, {"molecules_per_nm²": 3.2, "area_per_molecule_Å²": 31.2, "molecules_in_the_cell": 2, "k_points": "5×6", "energy_of_the_equation_per_molecule_eV": {"rev-vdW-DF2": -1.47, "r²SCAN+rVV10": -1.62, "optB88-vdW": -1.66, "BEEF-vdW": -1.16}, "energy_per_area_in_rev-vdW-DF2_eV_per_nm²": -4.7, "change_of_work_function_eV": {"rev-vdW-DF2": 0.77, "r²SCAN+rVV10": 0.96, "optB88-vdW": 0.81, "BEEF-vdW": 0.89}, "work_function_of_the_clean_slab_eV": {"rev-vdW-DF2": 3.18, "r²SCAN+rVV10": 2.79, "optB88-vdW": 3.19, "BEEF-vdW": 3.14}, "tilt_of_each_tail_degrees": [59, 58], "thickness_Å": 5.0, "gauche_bonds_within_the_cell's_tails": 0, "each_molecule's_bonds_to_the_face_Å": ["S–Ti 2.58, S–Ti 2.70", "S–Ti 2.60, S–Ti 2.65"], "packings_relaxed_with_the_potential": 64, "DFT's_other_packings_above_it_eV_per_molecule": [0.01, 0.01, 0.07]}], "between_the_densities": {"molecules_per_nm²_with_the_lowest_energy_per_molecule": {"rev-vdW-DF2": 3.2, "r²SCAN+rVV10": 3.2, "optB88-vdW": 3.2, "BEEF-vdW": 3.2}, "one_density_is_within_0.05_eV_of_the_lowest_in_every_method": true, "energy_of_each_added_molecule_eV": {"from 3.20 to 3.74 per nm²": {"rev-vdW-DF2": -1.1, "r²SCAN+rVV10": -1.3, "optB88-vdW": -1.3, "BEEF-vdW": -0.2}, "from 3.74 to 4.48 per nm²": {"rev-vdW-DF2": -1.5, "r²SCAN+rVV10": -1.5, "optB88-vdW": -1.7, "BEEF-vdW": -1.3}}, "note": "An added molecule's energy is a small difference between two layers, which magnifies their errors several times."}, "structure_of_one_layer": {"molecules_per_nm²": 4.48, "cell_Å": [[5.799, 3.314, 0.0], [-3.314, 5.799, 0.0], [0.0, 0.0, 30.0]], "atoms_Å": ["Ti -0.41 2.07 1.00 held", "N 1.66 2.49 1.00 held", "Ti 1.66 2.49 3.11 held", "N 3.73 2.90 3.11 held", "Ti 3.73 2.90 5.27", "N 0.00 0.01 5.27", "Ti -0.00 0.04 7.39", "N 2.93 7.10 7.27", "Ti 1.24 4.56 1.00 held", "N 3.31 4.97 1.00 held", "Ti 3.31 4.97 3.11 held", "N -0.41 2.07 3.11 held", "Ti -0.43 2.05 5.23", "N 1.65 2.48 5.28", "Ti 1.65 2.44 7.38", "N -1.18 6.19 7.26", "Ti 2.90 7.04 1.00 held", "N -0.83 4.14 1.00 held", "Ti -0.83 4.14 3.11 held", "N 1.24 4.56 3.11 held", "Ti 1.27 4.54 5.23", "N 3.31 4.98 5.28", "Ti 3.26 4.97 7.39", "N 3.73 2.90 7.47", "Ti -1.24 6.21 1.00 held", "N 0.83 6.63 1.00 held", "Ti 0.83 6.63 3.11 held", "N 2.90 7.04 3.11 held", "Ti 2.87 7.06 5.22", "N -0.83 4.14 5.24", "Ti -0.82 4.14 7.22", "N -0.48 2.10 7.31", "Ti 3.73 2.90 1.00 held", "N 0.00 0.00 1.00 held", "Ti 0.00 0.00 3.11 held", "N -1.24 6.21 3.11 held", "Ti -1.23 6.24 5.22", "N 0.83 6.62 5.27", "Ti 0.87 6.64 7.39", "N 1.21 4.49 7.29", "S 2.12 6.02 9.56", "C 1.07 4.88 10.53", "C 0.41 5.61 11.70", "C -0.61 4.75 12.44", "C -1.31 5.49 13.58", "H 1.68 4.04 10.87", "H 0.29 4.47 9.86", "H 1.20 5.96 12.40", "H -0.09 6.52 11.31", "H -1.36 4.38 11.72", "H -0.11 3.85 12.85", "H -0.59 5.84 14.33", "H -2.04 4.84 14.08", "H -1.85 6.37 13.20", "S -2.28 6.76 9.53", "C -3.51 7.40 10.71", "C -4.34 6.30 11.37", "C -5.11 6.84 12.58", "C -5.94 5.77 13.28", "H -4.17 8.13 10.20", "H -2.94 7.96 11.48", "H -5.04 5.87 10.63", "H -3.68 5.47 11.69", "H -4.39 7.28 13.30", "H -5.76 7.68 12.25", "H -6.65 5.30 12.58", "H -6.52 6.19 14.12", "H -5.30 4.97 13.68"]}, "run_times": ["rev-vdW-DF2 relaxation of a molecule in VASP, with the learned potential PET-MAD-S choosing the steps, 2 runs (15 atoms): 190 to 277 s each on 32 vCPUs (AMD EPYC).", "single points of a molecule in VASP, in rev-vdW-DF2, optB88-vdW, BEEF-vdW (15 atoms): 207 s on 32 vCPUs (Intel Xeon).", "single points of a molecule in VASP, in r²SCAN+rVV10 (15 atoms): 176 s on 32 vCPUs (Intel Xeon).", "rev-vdW-DF2 relaxation of a molecule in VASP, with the learned potential PET-MAD-S choosing the steps (2 atoms): 160 s on 8 vCPUs (AMD EPYC).", "single points of a molecule in VASP, in rev-vdW-DF2, optB88-vdW, BEEF-vdW (2 atoms): 206 s on 8 vCPUs (AMD EPYC).", "single points of a molecule in VASP, in r²SCAN+rVV10 (2 atoms): 183 s on 8 vCPUs (AMD EPYC).", "search over packings with the learned potential PET-MAD-S and D3, 2 runs (68 to 84 atoms): 292 to 296 s each on 32 vCPUs (AMD EPYC, Intel Xeon).", "rev-vdW-DF2 relaxation in VASP, with the learned potential PET-MAD-S choosing the steps, 9 runs (56 to 84 atoms): 1,379 to 11,556 s each on 32 vCPUs (AMD EPYC).", "rev-vdW-DF2 relaxation in VASP, with the learned potential PET-MAD-S choosing the steps, 8 runs (24 to 40 atoms): 766 to 2,235 s each on 16 vCPUs (AMD EPYC).", "single points in VASP, in rev-vdW-DF2, optB88-vdW, BEEF-vdW, 4 runs (56 to 84 atoms): 2,194 to 4,384 s each on 32 vCPUs (AMD EPYC).", "single points in VASP, in rev-vdW-DF2, optB88-vdW, BEEF-vdW, 4 runs (24 to 40 atoms): 1,914 to 3,334 s each on 16 vCPUs (AMD EPYC, Intel Xeon).", "single points in VASP, in r²SCAN+rVV10, 6 runs (24 to 84 atoms): 1,775 to 5,430 s each on 32 vCPUs (AMD EPYC).", "single points in VASP, in rev-vdW-DF2, with spin, 2 runs (68 to 84 atoms): 1,027 to 1,214 s each on 32 vCPUs (AMD EPYC).", "search over packings with the learned potential PET-MAD-S and D3 (38 atoms): 132 s on 16 vCPUs (Intel Xeon).", "single points in VASP, in rev-vdW-DF2, with spin (38 atoms): 1,499 s on 16 vCPUs (Intel Xeon)."]}